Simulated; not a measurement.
{"series": "Ordered monolayers: R = octadecyl; bare Ru(0001); 5.29 molecules per nm²", "what_changes": "the head", "about": "These values are gathered from the members' own records, and the series may have further members that aren't given here. A pair of members is compared in the methods that have both. The methods disagree on it if two put it in opposite orders, each by more than any stated margin, and it's otherwise too close to tell if one is within that margin. Signs are counted likewise. A percentage is null where the mean size is within the margin. Agreement between methods doesn't show that they're right.", "quantities": [{"quantity": "the energy of the equation, per molecule, in eV", "methods_and_checks": ["Plane-wave PAW DFT in VASP 6.6.1, at 0 K with no vibrations. rev-vdW-DF2 relaxed the structures, and r²SCAN+rVV10, optB88-vdW and BEEF-vdW are single points on those. These calculations missed our marks against measured monolayers, as their changes of work function are off by 69 to 87%, mostly too negative, and their energies are unchecked. A second, harder search of 55 random layers found a packing over 0.1 eV lower for 3 of them, by up to 0.3 eV (16%). It moved their changes of work function, which depend strongly on the packing, by about 0.14 eV (12%) on average, and by up to 1.6 eV."], "members": [{"member": "R–COOH → RCOO* + ½ H₂", "rev-vdW-DF2": -2.69, "r²SCAN+rVV10": -2.8, "optB88-vdW": -3.39, "BEEF-vdW": -2.25}, {"member": "R–C≡CH → RCC* + ½ H₂", "rev-vdW-DF2": -3.87, "r²SCAN+rVV10": -4.02, "optB88-vdW": -4.24, "BEEF-vdW": -3.26}, {"member": "R–NH₂ → RNH₂*", "rev-vdW-DF2": -2.39, "r²SCAN+rVV10": -2.44, "optB88-vdW": -2.97, "BEEF-vdW": -1.97}, {"member": "R–OH → RO* + ½ H₂", "rev-vdW-DF2": -2.14, "r²SCAN+rVV10": -2.17, "optB88-vdW": -2.75, "BEEF-vdW": -1.78}, {"member": "R–SH → RS* + ½ H₂", "rev-vdW-DF2": -3.55, "r²SCAN+rVV10": -3.7, "optB88-vdW": -4.01, "BEEF-vdW": -3.09}], "agreement": {"margin": 0.1, "all methods": {"on_each_member's_sign": {"agree": 5, "disagree": 0}, "on_each_pair's_order": {"agree": 10, "disagree": 0}}, "r²SCAN+rVV10 against rev-vdW-DF2": {"on_each_member's_sign": {"agree": 5, "disagree": 0}, "on_each_pair's_order": {"agree": 10, "disagree": 0}, "mean_difference": -0.098, "mean_absolute_difference_as_percent_of_the_mean_size": 3.3, "mean_absolute_difference_in_changes_between_members_as_percent_of_their_mean_size": 7.4}, "optB88-vdW against rev-vdW-DF2": {"on_each_member's_sign": {"agree": 5, "disagree": 0}, "on_each_pair's_order": {"agree": 10, "disagree": 0}, "mean_difference": -0.544, "mean_absolute_difference_as_percent_of_the_mean_size": 18.6, "mean_absolute_difference_in_changes_between_members_as_percent_of_their_mean_size": 17.5}, "BEEF-vdW against rev-vdW-DF2": {"on_each_member's_sign": {"agree": 5, "disagree": 0}, "on_each_pair's_order": {"agree": 10, "disagree": 0}, "mean_difference": 0.458, "mean_absolute_difference_as_percent_of_the_mean_size": 15.6, "mean_absolute_difference_in_changes_between_members_as_percent_of_their_mean_size": 11.7}}}, {"quantity": "the change of work function, in eV", "methods_and_checks": ["Plane-wave PAW DFT in VASP 6.6.1, at 0 K with no vibrations. rev-vdW-DF2 relaxed the structures, and r²SCAN+rVV10, optB88-vdW and BEEF-vdW are single points on those. These calculations missed our marks against measured monolayers, as their changes of work function are off by 69 to 87%, mostly too negative, and their energies are unchecked. A second, harder search of 55 random layers found a packing over 0.1 eV lower for 3 of them, by up to 0.3 eV (16%). It moved their changes of work function, which depend strongly on the packing, by about 0.14 eV (12%) on average, and by up to 1.6 eV."], "members": [{"member": "R–COOH → RCOO* + ½ H₂", "rev-vdW-DF2": -1.82, "r²SCAN+rVV10": -1.82, "optB88-vdW": -1.76, "BEEF-vdW": -1.61}, {"member": "R–C≡CH → RCC* + ½ H₂", "rev-vdW-DF2": -1.53, "r²SCAN+rVV10": -1.51, "optB88-vdW": -1.45, "BEEF-vdW": -1.35}, {"member": "R–NH₂ → RNH₂*", "rev-vdW-DF2": -3.21, "r²SCAN+rVV10": -3.27, "optB88-vdW": -3.17, "BEEF-vdW": -3.12}, {"member": "R–OH → RO* + ½ H₂", "rev-vdW-DF2": -2.18, "r²SCAN+rVV10": -2.1, "optB88-vdW": -2.11, "BEEF-vdW": -1.98}, {"member": "R–SH → RS* + ½ H₂", "rev-vdW-DF2": -2.49, "r²SCAN+rVV10": -2.46, "optB88-vdW": -2.4, "BEEF-vdW": -2.26}], "agreement": {"margin": 0.3, "all methods": {"on_each_member's_sign": {"agree": 5, "disagree": 0}, "on_each_pair's_order": {"agree": 7, "disagree": 0, "too_close_to_tell": 3}}, "r²SCAN+rVV10 against rev-vdW-DF2": {"on_each_member's_sign": {"agree": 5, "disagree": 0}, "on_each_pair's_order": {"agree": 8, "disagree": 0, "too_close_to_tell": 2}, "mean_difference": 0.014, "mean_absolute_difference_as_percent_of_the_mean_size": 1.7, "mean_absolute_difference_in_changes_between_members_as_percent_of_their_mean_size": 7.7}, "optB88-vdW against rev-vdW-DF2": {"on_each_member's_sign": {"agree": 5, "disagree": 0}, "on_each_pair's_order": {"agree": 8, "disagree": 0, "too_close_to_tell": 2}, "mean_difference": 0.068, "mean_absolute_difference_as_percent_of_the_mean_size": 3.0, "mean_absolute_difference_in_changes_between_members_as_percent_of_their_mean_size": 3.0}, "BEEF-vdW against rev-vdW-DF2": {"on_each_member's_sign": {"agree": 5, "disagree": 0}, "on_each_pair's_order": {"agree": 8, "disagree": 0, "too_close_to_tell": 2}, "mean_difference": 0.182, "mean_absolute_difference_as_percent_of_the_mean_size": 8.1, "mean_absolute_difference_in_changes_between_members_as_percent_of_their_mean_size": 7.7}}}]}